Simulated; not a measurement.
{"formula": "VPt5Ge", "space_group": "P4/mmm", "property": "magnetocrystalline anisotropy and orbital moments", "method": {"name": "r²SCAN with spin–orbit coupling, in the projected form, by second variation, summed by tetrahedra", "program": "dft", "known_error": "On 20 ferromagnetic metals in our tests, given their measured structures and orders, it had the measured easy direction for 16 and the anisotropy constant within a factor of two for 10, but another order can reverse its sign. r²SCAN has no unique form for spins that can tilt. On 60 random magnets with small cells, in the DFT code but with smearing, older PAW data and coarser k-meshes, the spin–orbit part in its multicollinear form, which we trust less, differed from the projected form's by a median of 21%, and had the other sign for 6. In the projected form, second variation came within 10% of self-consistent runs for 56 of the 58 of those that had both."}, "notes": ["These values belong to the calculated collinear order, which may well not be the real one, and another order would have others.", "With so heavy an element, second variation can be a third off a self-consistent result.", "The anisotropy is for 0 K, and includes the dipolar energy. We haven't tested the orbital moments against measurements.", "An element's sites are numbered as they come in the structure.", "The remaining notes are on the crystal's structure and ground state.", "r²SCAN can give a metal moments that are too large, or that the real one lacks, and can choose the wrong order."], "caution": "The crystal's structure or ground state is in some doubt; see the notes after the results.", "structure": {"cell": {"a": 3.945, "c": 7.001}, "sites": [["V", "1a", 0, 0, 0], ["Pt", "1c", 0.5, 0.5, 0], ["Pt", "4i", 0, 0.5, 0.2745], ["Ge", "1d", 0.5, 0.5, 0.5]], "relaxed_in": "r²SCAN", "starting_structure": "a guess, made by putting other elements into another crystal's structure, and relaxing or resizing it with learned potentials"}, "values": {"anisotropy_constant_MJ_per_m3": 1.14, "anisotropy_energy_meV_per_magnetic_atom": 0.78, "easy_axis": "c", "direction_is_clear_of_the_k_point_error": true, "spin_magnetisation_T": 0.14, "orbital_moments_μB": {"spins along c": {"V": 0.071, "Pt1": 0.071, "Pt2": 0.012, "Ge": -0.003}, "spins along a": {"V": 0.086, "Pt1": 0.046, "Pt2": 0.014, "Ge": 0.0}}}, "ground_state": {"method": "r²SCAN", "program": "dft", "energy_above_hull_meV_per_atom": 0, "magnetic_order": "ferromagnetic", "kind_of_order_is_decided_in_this_method": false}, "notes_on_the_results": {"notes": ["Spin–orbit coupling is added to the collinear state by second variation. In r²SCAN the spin moments within atomic spheres are V 1.47, Pt1 −0.06 μB.", "The easy axis is c. Spins at right angles to it, along a, cost 0.78 meV per magnetic atom more, so K = 1.14 MJ/m³, to within about 0.06 from the k-points and how they are summed.", "In meV per magnetic atom, the energy along a less that along c is made of +0.74 from spin–orbit coupling in second variation with smearing, +0.04 from removing the smearing and −0.01 from the dipolar fields between the atoms (without a sample's shape). Half the change in each element's spin–orbit energy is V +0.03, Pt +0.42, Ge +0.00. That splits what two elements cause together equally between them, and would add up to the first part if second order were exact. Here the shares add up to +0.45, which is far from it, so they are at best a rough guide to which element causes the anisotropy.", "Orbital moments are means over a site's atoms, projected on orthogonalised (Löwdin) atomic orbitals, in second variation, and positive where parallel to the atom's spin.", "The anisotropy field 2|K|/M would be 20.2 T and the hardness 8.42, but no field, magnetic hardness or energy product is given as a value where μ₀M is under 0.2 T.", "The dipolar part is summed over the spin density of the run without spin–orbit coupling. It leaves out each atom's field on itself, taking an atom to be all the points that lie nearest to it.", "In its projected form, r²SCAN sees the spin density only along the direction that is being tested, so a tilt of the spins away from that direction has no exchange field.", "The finest k-mesh has 11,664 points. The directions' energies are summed on it by tetrahedra, which have no smearing but converge more slowly with the k-mesh. The density, the spin and orbital moments and the elements' shares have a Gaussian smearing of 0.1 eV. The PAW data and the cutoff, of 627 eV, are the defaults of the DFT code.", "The remaining notes are on the crystal's structure and ground state.", "The magnetic order is undecided, since the lowest states are too close to rank with confidence."]}, "run_times": {"this_property": ["r²SCAN single point (7 atoms, 432 k-points, spin-polarised): 25 s on 4 vCPUs (Intel Xeon).", "NumPy and SciPy, dipolar sum over the spin density: 5 s on 4 vCPUs (Intel Xeon).", "r²SCAN single point with force-theorem magnetic anisotropy, continued from the converged state, 2 runs (7 atoms, 432 k-points, spin-polarised): 2.8 min (3,456-point k-mesh for the non-self-consistent bands) and 5.6 min (11,664-point k-mesh for the non-self-consistent bands) on 4 vCPUs (Intel Xeon).", "Together these used 35 vCPU-minutes."]}}